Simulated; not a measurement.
{"property": "binding of a point defect to a dislocation", "host": "Mo", "host_structure": "bcc", "dislocation": "⟨100⟩ edge dislocation", "burgers_vector": "⟨100⟩, 3.13 Å long", "line": "⟨011⟩", "glide_plane": "{011}", "defect": "Si in place of Mo", "series": ["Substitutes for Mo, and its vacancy, at the ⟨100⟩ edge dislocation in Mo, by defect", "Si in place of Mo at the dislocations of Mo, by dislocation", "Substitutional Si at the ⟨100⟩ edge dislocation in bcc elements, by host"], "definition": "The defect's energy in the perfect crystal less that at its best place found at the core, each over the same cell without it, so that a positive value means attraction. The defect is defined by the atoms added and removed, and may take any shape.", "cell": "A periodic cell of 588 atoms, 8.9 Å long along the line, has two straight dislocations of opposite sign. Each lies 20 Å from the nearest other, and the cell was strained to cancel its mean normal stresses across the line, which leaves shear stresses of up to 0.5 GPa. One dislocation takes the defect.", "method": "Plane-wave PAW DFT in our DFT code, at 0 K, with no vibrations or spin–orbit coupling. Every run has a cutoff of 330 eV (the middle of its fade, and below the program's default for many elements) and Gaussian smearing of 0.25 eV. PBEsol relaxed the structures, at its own lattice. The values in r²SCAN and RPBE are single points on those, scaled to each one's own volume. Each supercell's energy follows our DFT code's search for lower electronic states, magnetic ones included. The reference is a perfect supercell of 252 atoms with the same length along the line. Forces are under 0.02 eV/Å, with the atoms over 11 Å across the line from the defect held, on a 1×1×2 k-mesh that is shifted by a quarter step. Half-shifted meshes of 2×2×7 and 3×3×7 in the two cells, run from the same moments with no new search, change PBEsol's binding by +0.03 eV, which is added to each method's value. They also decide between places within 0.08 eV.", "search": "At the core the learned potential PET-MAD made 47 relaxations, from unlike sites and from random leaps. DFT relaxed 4 structures: the lowest of those and some sites picked for their strain or bonding. The perfect crystal was searched likewise, with 1 in DFT.", "known_errors": "This kind of calculation narrowly missed its check against measurements. r²SCAN gave 9 of 13 bindings within a factor of 1.5 (median error 18%), while H in Al, N in Fe, O in Ta and Ag in Al were 36 to 70% too weak. Differences between like cases had 13 of 16 signs right, but a median error of 53%, where 50% was allowed. That covers only the hosts Al, Fe, Ni, Cu, Ag, Ta and W. In a test with embedded-atom potentials, this cell bound a vacancy 3% more strongly in W and 0% more strongly in Fe than a cell over twice as wide. In 5 DFT repeats, a line at least half as long again changed the binding by 0.015 eV (3%) on average. In 11 random cases, a search twice as wide and from another seed changed none by over 0.03 eV (3%). On nine bindings in Al, Cu, Mo and W, eight of them in smaller cells, r²SCAN in VASP differed by 0.012 eV (2%) on average, and by at most 0.035 eV (9%). On 27 in Al, Nb and Ta it differed by 0.029 eV (4%) on average, and most for Fe, whose moments differed too: by 0.12 eV (14%) in Ta, and by 0.23 eV in Nb, where our DFT code found no binding. In 58 tests of r²SCAN, PBEsol and RPBE on small cells, these settings gave forces within 0.5% of those at 600 eV with the default cores.", "binding_energy_eV": {"PBEsol": 1.76, "r²SCAN": 1.88, "RPBE": 1.74}, "agreement": "All find attraction. They span 0.14 eV, or 8% of their mean size.", "by_place": {"about": "PBEsol's binding at each unlike place that it relaxed, on the relaxations' mesh, plus the finer meshes' change of the best place's binding. So the other rows can be 0.1 eV off.", "columns": ["x from the core's middle (Å)", "y", "the clean site's volume (% over the crystal's)", "nearest atoms", "binding (eV)"], "rows": [[0.8, -1.5, -6.2, "11 Mo at 2.49–3.03 Å", 1.76], [-0.7, -1.4, 1.6, "11 Mo at 2.53–3.06 Å", 1.47], [0.7, 1.4, 23.7, "7 Mo at 2.49–3.11 Å", 0.11], [3.9, -14.6, -0.3, "14 Mo at 2.70–3.12 Å", 0.02, "between the dislocations"]]}, "structures_in_PBEsol": {"about": "Of the main states. Atoms are given in Å from the guest, with z along the line, and at the core y normal to {011}. The crystal's nearest neighbours are 2.71 Å apart. A Löwdin charge depends on its basis, and suits only a comparison of the two places.", "clean_core": {"atoms_unlike_the_crystal's_by_common_neighbour_analysis_in_4.43_ang_of_line": {"other": 12}}, "at_the_core": {"ang_from_the_core's_middle": 1.7, "side": "the extra half-plane's (compressed)", "clean_site's_Voronoi_volume_percent_over_the_crystal's": -6.2, "nearest_atoms": "11 Mo at 2.49–3.03 Å", "ang_off_its_site": 0.07, "host_atoms_that_moved_over_0.3_bonds": 0, "Lowdin_charge_e": -0.32, "moment_added_to_the_cell_muB": 0.0, "atoms": ["Si 0.00 0.00 0.00", "Mo 0.59 2.42 0.00", "Mo -1.48 -2.02 0.00", "Mo 1.50 -2.05 0.00", "Mo -1.33 0.30 2.18", "Mo -1.33 0.30 -2.18", "Mo 1.34 0.21 -2.20", "Mo 1.34 0.21 2.20", "Mo -2.66 0.49 0.00", "Mo 2.71 0.36 0.00", "Mo 0.01 -2.08 -2.21", "Mo 0.01 -2.08 2.21"]}, "in_the_perfect_crystal": {"nearest_atoms": "14 Mo at 2.71–3.10 Å", "ang_off_its_site": 0.0, "host_atoms_that_moved_over_0.3_bonds": 0, "Lowdin_charge_e": -0.33, "moment_added_to_the_cell_muB": 0.0, "atoms": ["Si 0.00 0.00 0.00", "Mo -1.56 -2.22 0.00", "Mo 1.57 2.22 0.00", "Mo -1.56 0.00 -2.22", "Mo 1.56 0.00 2.22", "Mo 1.57 0.00 -2.22", "Mo -1.57 0.00 2.22", "Mo -1.57 2.22 0.00", "Mo 1.57 -2.22 0.00", "Mo 0.00 -2.19 -2.19", "Mo 0.00 2.19 2.19", "Mo -3.10 0.00 0.00", "Mo 0.00 2.19 -2.19", "Mo 3.10 0.00 0.00", "Mo 0.00 -2.19 2.19"]}}, "run_times": ["PBEsol relaxation of the host alone in the dipole's cell, with a search for lower electronic states, in our DFT code (588 atoms): 166 s on one H200.", "a search of a defect's sites and shapes, with the learned potential PET-MAD, 2 runs (252 to 588 atoms): 59 to 138 s each on 16 vCPUs (AMD EPYC, Intel Xeon).", "PBEsol relaxation of the defect in the dipole's cell, with a search for lower electronic states, in our DFT code, 3 runs (588 atoms): 156 to 192 s each on one H200.", "PBEsol relaxation of the defect in the dipole's cell, with a search for lower electronic states, in our DFT code (588 atoms): 174 s on one H100.", "PBEsol single point of the host alone in the dipole's cell, on a finer mesh, in our DFT code (588 atoms): 70 s on one H200.", "PBEsol single point of the defect in the dipole's cell, on a finer mesh, in our DFT code (588 atoms): 72 s on one H200.", "r²SCAN single point of the defect in the dipole's cell, with a search for lower electronic states, in our DFT code (588 atoms): 251 s on one H200.", "r²SCAN single point of the host alone in the dipole's cell, with a search for lower electronic states, in our DFT code (588 atoms): 254 s on one H200.", "RPBE single point of the defect in the dipole's cell, with a search for lower electronic states, in our DFT code (588 atoms): 137 s on one H200.", "RPBE single point of the host alone in the dipole's cell, with a search for lower electronic states, in our DFT code (588 atoms): 136 s on one H200.", "PBEsol relaxation of the host alone in the perfect supercell, with a search for lower electronic states, in our DFT code (252 atoms): 1,207 s on 16 vCPUs (AMD EPYC).", "PBEsol relaxation of the defect in the perfect supercell, with a search for lower electronic states, in our DFT code (252 atoms): 1,668 s on 16 vCPUs (AMD EPYC).", "PBEsol single point of the host alone in the perfect supercell, on a finer mesh, in our DFT code (252 atoms): 23 s on one H200.", "PBEsol single point of the defect in the perfect supercell, on a finer mesh, in our DFT code (252 atoms): 36 s on one H200.", "r²SCAN single point of the defect in the perfect supercell, with a search for lower electronic states, in our DFT code (252 atoms): 1,977 s on 16 vCPUs (AMD EPYC).", "r²SCAN single point of the host alone in the perfect supercell, with a search for lower electronic states, in our DFT code (252 atoms): 2,073 s on 16 vCPUs (AMD EPYC).", "RPBE single point of the defect in the perfect supercell, with a search for lower electronic states, in our DFT code (252 atoms): 1,309 s on 16 vCPUs (AMD EPYC).", "RPBE single point of the host alone in the perfect supercell, with a search for lower electronic states, in our DFT code (252 atoms): 1,298 s on 16 vCPUs (AMD EPYC)."]}